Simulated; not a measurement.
{"series": "Adsorption of the compounds M(NMe2)4 on Ru(0001), with a quarter layer of O in hcp hollows (2×2)", "what_changes": "the central atom M", "about": "These values are gathered from the members' own records, and the series may have further members that aren't given here. A pair of members is compared in the methods that have both. The methods disagree on it if two put it in opposite orders, each by more than any stated margin, and it's otherwise too close to tell if one is within that margin. Signs are counted likewise. A percentage is null where the mean size is within the margin. Agreement between methods doesn't show that they're right.", "quantities": [{"quantity": "adsorption energy, in eV", "methods_and_checks": ["Plane-wave PAW DFT, with one adsorbate in a periodic slab's cell. A learned potential proposed the poses, r²SCAN+rVV10 relaxed the best, and the other functionals took its lowest structure, which they relaxed again on metals and left as it was elsewhere, so another form may be lower in them. Each value is for the lowest structure found in which the adsorbate stays whole, counted from the clean slab and the free adsorbate, and is negative for binding. A member that reacted in every start, or in effect in its lowest structure, is missing. Reactions weren't searched for and no barrier was calculated, so a member with no remark on a lower product may be only metastable too. Members can also differ in their cell, as each one's coverage shows, and unlike surfaces in their slab's thickness and in how fully they're ended."], "members": [{"member": "Ti(NMe2)4", "note": "1.0 per nm²; Ti bonded to the surface's O at 1.97 Å; its class is unchecked against measurements", "r²SCAN+rVV10": -2.59, "rev-vdW-DF2": -1.96, "vdW-DF2": -1.18}, {"member": "Zr(NMe2)4", "note": "1.0 per nm²; Zr bonded to the surface's Ru at 2.83 Å; its class is unchecked against measurements", "r²SCAN+rVV10": -3.33, "rev-vdW-DF2": -2.78, "vdW-DF2": -1.92}, {"member": "Mo(NMe2)4", "note": "1.0 per nm²; Mo bonded to the surface's Ru at 2.48 Å, with 1 Mo–N bond much stretched; its class is unchecked against measurements; its own record has a doubt", "r²SCAN+rVV10": -3.4, "rev-vdW-DF2": -2.96, "vdW-DF2": -1.84}, {"member": "Sn(NMe2)4", "note": "1.0 per nm²; N bonded to the surface's Ru at 2.15 Å, with 2 Ru–O bonds of the slab opened; the search also met a lower product of a reaction, at -3.82 eV in r²SCAN+rVV10; its class is unchecked against measurements", "r²SCAN+rVV10": -3.18, "rev-vdW-DF2": -2.79, "vdW-DF2": -1.87}, {"member": "Hf(NMe2)4", "note": "1.0 per nm²; Hf bonded to the surface's O at 2.17 Å; its class is unchecked against measurements", "r²SCAN+rVV10": -3.23, "rev-vdW-DF2": -2.67, "vdW-DF2": -1.83}], "agreement": {"margin": 0.05, "all methods": {"on_each_member's_sign": {"agree": 5, "disagree": 0}, "on_each_pair's_order": {"agree": 5, "disagree": 1, "too_close_to_tell": 4}}, "rev-vdW-DF2 against r²SCAN+rVV10": {"on_each_member's_sign": {"agree": 5, "disagree": 0}, "on_each_pair's_order": {"agree": 8, "disagree": 0, "too_close_to_tell": 2}, "mean_difference": 0.514, "mean_absolute_difference_as_percent_of_the_mean_size": 16.3, "mean_absolute_difference_in_changes_between_members_as_percent_of_their_mean_size": 33.9}, "vdW-DF2 against r²SCAN+rVV10": {"on_each_member's_sign": {"agree": 5, "disagree": 0}, "on_each_pair's_order": {"agree": 5, "disagree": 1, "too_close_to_tell": 4}, "mean_difference": 1.42, "mean_absolute_difference_as_percent_of_the_mean_size": 45.1, "mean_absolute_difference_in_changes_between_members_as_percent_of_their_mean_size": 28.8}}}]}